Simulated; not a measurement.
{"material": "P3₁21 Te(10-10) on Cm InGa₃N₄(010) [wurtzite (11-20)]", "family": "junctions of semiconductors and insulators", "design": {"substrate": "InGa3N4", "film": "Te", "fit": 1}, "method": "One abrupt interface between two stoichiometric slabs in vacuum, at 0 K, with the film strained to the substrate. Indices are on the axes of each space group's standard setting. Each crystal was relaxed beforehand in r²SCAN+rVV10 in VASP. The learned potential PET-MAD ranked its faces and endings, and with D3 chose the arrangement, and but for magnetic metals and some other magnets set the film's thinning and inner displacements and each slab's far face, which DFT holds as they are. r²SCAN+rVV10 in our DFT code (PAW, 480 eV, dipole correction) relaxed up to 6 Å on each side of the interface, and the same atoms of each slab alone, for up to three pairs of endings. The values are those of the pair with the highest work of separation less the cost of its two cuts, which is the potential's less what the bare slabs gain in DFT. Band edges are those of the unstrained bulk crystals in HSE06, plus any spin–orbit shift from r²SCAN in VASP, lined up by the atoms' potentials in each slab's middle, and followed to the interface along any field there.", "check_against_measurements": {"summary": "The valence offsets were compared with published measurements on 103 pairs, whatever face was measured, and the conduction offsets on 40, many of them derived from measured gaps. They were 0.91 and 0.93 eV off (root mean square). Half of the valence offsets were within 0.38 eV, but 19 missed by over 1 eV, and the worst by 3.9 eV. Sorted afterwards, those with a face that is said to be made neutral by a partly filled plane, or with a warning of a field, did no better than predicting no change, and those with a gap of over 6 eV were about 1.2 eV off. The work and the dipole are unchecked. About a fifth of the library was added after this comparison: most of its magnets, ordered alloys and semimetals, every crystal of over 24 atoms, and those with Pr, Nd or a noble gas.", "properties": {"valence offset": {"bar": "missed, with a mean error in a change of 0.92 eV, against a bar of 0.35 and 1.76 for predicting no change", "least_change_taken_as_resolved": "0.95 eV"}, "conduction offset": {"bar": "missed, with a mean error in a change of 0.70 eV, against a bar of 0.35 and 1.42 for predicting no change", "least_change_taken_as_resolved": "0.95 eV"}}}, "known_limit": "Our DFT code often warns that a k-mesh, which is shifted off Γ, lacks the crystal's symmetry. For 107 bulk crystals with that warning, the HSE06 gaps were within 0.1 eV of VASP's. Its effect on the slabs is untested.", "warnings": ["InGa₃N₄ is a small ordered cell, which stands for a crystal whose mixed atoms are usually disordered. Its gap and band edges may differ from a random one's by a few tenths of an eV.", "Nothing tests how far the two crystals would react in time, or whether this interface could be grown. Other faces, endings or oxygen contents can give very different values."], "caution": "Some of these results are doubtful; see the notes after them.", "substrate": {"formula": "InGa3N4", "space_group": "Cm", "lattice_lengths_A": [12.058, 3.263, 5.677], "face": "(010)", "cells_in_the_ending": 1, "outer_planes_before_relaxing": "InGa₃N₄, InGa₃N₄ at 1.6 Å", "on_the_relaxed_bare_face": "each element's outermost atom lies at a depth of 0.0 Å for N, 0.1 Å for In and 0.4 Å for Ga", "hse06_gap_eV": 2.19, "r2scan_rvv10_gap_without_spin_orbit_coupling_eV": 1.36, "spin_orbit_coupling_included": true, "bare_ionisation_energy_eV": 6.17, "bare_electron_affinity_eV": 3.99}, "film": {"formula": "Te", "space_group": "P3_121", "lattice_lengths_A": [4.467, 4.467, 5.95], "face": "(10-10)", "cells_in_the_ending": 1, "outer_planes_before_relaxing": "Te, Te at 1.0 Å, Te at 2.1 Å", "note": "The lattice lengths are the unstrained crystal's, and the bare levels the strained film's.", "hse06_gap_eV": 0.41, "r2scan_rvv10_gap_without_spin_orbit_coupling_eV": 0.34, "spin_orbit_coupling_included": true, "bare_ionisation_energy_eV": 4.54, "bare_electron_affinity_eV": 4.13}, "fit": "5 cells of Te(10-10) on 2 of InGa₃N₄(010), with [0001] along [001], in 121.1 Å² and 314 atoms; the film is strained by −4.3% and −4.8% in the plane and +7.3% along its normal", "values": {"valence_offset_eV": 1.24, "conduction_offset_eV": -0.53, "work_of_separation_J_per_m2": 0.75, "shortest_distance_across_A": 2.23, "interface_dipole_eV": -0.39, "alignment": "straddling (type I), with the lower conduction edge in Te and the higher valence edge in Te"}, "standard_errors": {}, "definitions": {"valence_offset_eV": "The film's valence edge less the substrate's.", "conduction_offset_eV": "The film's conduction edge less the substrate's.", "work_of_separation_J_per_m2": "The energy to part the interface into two relaxed slabs, with the film still strained.", "shortest_distance_across_A": "The shortest distance between an atom of the substrate and one of the film.", "interface_dipole_eV": "How far joining raises the film's levels against the substrate's, from where a common vacuum level puts them."}, "search": ["the learned potential PET-MAD, with D3's dispersion, relaxed 32 placings, and has a work of separation of 0.76 J/m² for this one", "InGa₃N₄ ends, before relaxing and in one cell of its face, in InGa₃N₄, InGa₃N₄ at 1.6 Å", "Te ends, before relaxing and in one cell of its face, in Te, Te at 1.0 Å, Te at 2.1 Å", "InGa₃N₄'s indices are on its ordered cell's axes, and its (010) is the (11-20) face of its parent wurtzite", "Te is chiral, and the search may have laid it in either hand"], "other_endings": [], "bonding": "shortest distance across 2.23 Å (Te–N, the film's atom first); contacts within 1.17 times their covalent radii and 0.7 Å of both atoms' shortest: Te–N 3.3 per nm² at 2.23–2.37 Å, Te–Ga 3.3 per nm² at 2.78–2.99 Å, Te–In 1.7 per nm² at 2.83–3.01 Å", "structure": {"cell_A": [[5.677, 0.0, 0.0], [0.103, 21.331, 0.0], [0.0, 0.0, 60.48]], "symbols": "In Ga Ga Ga N N N N In Ga Ga Ga N N N N In Ga Ga Ga N N N N In Ga Ga Ga N N N N In Ga Ga Ga N N N N In Ga Ga Ga N N N N In Ga Ga Ga N N N N In Ga Ga Ga N N N N In Ga Ga Ga N N N N In Ga Ga Ga N N N N In Ga Ga Ga N N N N In Ga Ga Ga N N N N In Ga Ga Ga N N N N In Ga Ga Ga N N N N In Ga Ga Ga N N N N In Ga Ga Ga N N N N In Ga Ga Ga N N N N In Ga Ga Ga N N N N In Ga Ga Ga N N N N In Ga Ga Ga N N N N In Ga Ga Ga N N N N In Ga Ga Ga N N N N In Ga Ga Ga N N N N In Ga Ga Ga N N N N In Ga Ga Ga N N N N In Ga Ga Ga N N N N In Ga Ga Ga N N N N In Ga Ga Ga N N N N Te Te Te Te Te Te Te Te Te Te Te Te Te Te Te Te Te Te Te Te Te Te Te Te Te Te Te Te Te Te Te Te Te Te Te Te Te Te Te Te Te Te Te Te Te Te Te Te Te Te Te Te Te Te Te Te Te Te Te Te Te Te Te Te Te Te Te Te Te Te Te Te Te Te Te Te Te Te Te Te Te Te Te Te Te Te Te Te Te Te", "substrate_atoms": 224, "positions_from_the_learned_potential_A": [[2.76, 5.26, 7.01], [1.18, 2.55, 7.31], [2.69, 21.25, 7.28], [1.16, 7.87, 7.36], [2.9, 3.23, 7.07], [0.99, 0.77, 6.85], [2.8, 8.75, 7.2], [0.87, 6.09, 7.01], [5.63, 0.02, 8.53], [3.83, 8.04, 8.67], [5.7, 5.36, 8.6], [3.82, 2.66, 8.65], [5.69, 8.57, 8.72], [3.92, 6.1, 8.56], [0.02, 3.35, 8.66], [3.65, 0.7, 8.67], [2.88, 5.35, 10.26], [0.97, 2.7, 10.33], [2.79, 0.01, 10.31], [0.98, 7.96, 10.34], [2.87, 3.22, 10.3], [1.02, 0.77, 10.24], [2.85, 8.67, 10.32], [0.86, 6.0, 10.28], [0.0, 0.0, 11.92], [3.82, 8.04, 11.92], [5.67, 5.35, 11.92], [3.78, 2.62, 11.92], [0.04, 8.54, 11.92], [3.91, 6.12, 11.92], [5.66, 3.35, 11.92], [3.67, 0.67, 11.92], [2.87, 5.33, 13.55], [0.95, 2.71, 13.55], [2.81, 0.02, 13.55], [0.97, 7.96, 13.55], [2.86, 3.21, 13.55], [1.05, 0.78, 13.55], [2.85, 8.68, 13.55], [0.86, 6.0, 13.55], [0.0, 0.0, 15.18], [3.82, 8.04, 15.18], [5.67, 5.35, 15.18], [3.78, 2.62, 15.18], [0.04, 8.54, 15.18], [3.91, 6.12, 15.18], [5.66, 3.35, 15.18], [3.67, 0.67, 15.18], [2.87, 5.33, 16.81], [0.95, 2.71, 16.81], [2.81, 0.02, 16.81], [0.97, 7.96, 16.81], [2.86, 3.21, 16.81], [1.05, 0.78, 16.81], [2.85, 8.68, 16.81], [0.86, 6.0, 16.81], [0.0, 0.0, 18.44], [3.82, 8.04, 18.44], [5.67, 5.35, 18.44], [3.78, 2.62, 18.44], [0.04, 8.54, 18.44], [3.91, 6.12, 18.44], [5.66, 3.35, 18.44], [3.67, 0.67, 18.44], [2.87, 5.33, 20.08], [0.95, 2.71, 20.08], [2.81, 0.02, 20.08], [0.97, 7.96, 20.08], [2.86, 3.21, 20.08], [1.05, 0.78, 20.08], [2.85, 8.68, 20.08], [0.86, 6.0, 20.08], [0.0, 0.0, 21.71], [3.82, 8.04, 21.71], [5.67, 5.35, 21.71], [3.78, 2.62, 21.71], [0.04, 8.54, 21.71], [3.91, 6.12, 21.71], [5.66, 3.35, 21.71], [3.67, 0.67, 21.71], [2.87, 5.33, 23.34], [0.95, 2.71, 23.34], [2.81, 0.02, 23.34], [0.97, 7.96, 23.34], [2.86, 3.21, 23.34], [1.05, 0.78, 23.34], [2.85, 8.68, 23.34], [0.86, 6.0, 23.34], [0.01, 0.01, 25.01], [3.84, 8.07, 24.95], [5.67, 5.35, 24.94], [3.79, 2.62, 24.93], [0.06, 8.56, 24.95], [3.92, 6.14, 24.97], [5.65, 3.35, 24.93], [3.67, 0.67, 24.99], [2.85, 5.36, 26.58], [0.93, 2.7, 26.57], [2.8, 0.04, 26.63], [0.97, 8.02, 26.62], [2.81, 3.23, 26.52], [1.03, 0.78, 26.69], [2.86, 8.66, 26.61], [0.86, 6.05, 26.57], [0.11, 21.33, 28.41], [3.94, 7.99, 28.14], [5.66, 5.23, 28.05], [3.85, 2.72, 28.06], [0.04, 8.58, 28.18], [3.93, 6.03, 28.31], [5.61, 3.37, 28.06], [3.66, 0.81, 28.3], [2.82, 15.93, 7.01], [1.23, 13.22, 7.31], [2.64, 10.59, 7.28], [1.21, 18.54, 7.36], [2.95, 13.89, 7.07], [1.04, 11.44, 6.85], [2.85, 19.41, 7.2], [0.92, 16.76, 7.01], [5.68, 10.68, 8.53], [3.88, 18.7, 8.67], [5.75, 16.03, 8.6], [3.87, 13.32, 8.65], [5.74, 19.24, 8.72], [3.98, 16.77, 8.56], [0.07, 14.01, 8.66], [3.7, 11.37, 8.67], [2.93, 16.01, 10.26], [1.02, 13.37, 10.33], [2.84, 10.68, 10.31], [1.03, 18.62, 10.34], [2.92, 13.88, 10.3], [1.07, 11.43, 10.24], [2.9, 19.33, 10.32], [0.91, 16.66, 10.28], [0.05, 10.67, 11.92], [3.87, 18.71, 11.92], [5.73, 16.02, 11.92], [3.83, 13.29, 11.92], [0.09, 19.21, 11.92], [3.97, 16.78, 11.92], [5.71, 14.01, 11.92], [3.72, 11.33, 11.92], [2.92, 16.0, 13.55], [1.0, 13.38, 13.55], [2.86, 10.69, 13.55], [1.02, 18.62, 13.55], [2.91, 13.87, 13.55], [1.1, 11.45, 13.55], [2.9, 19.34, 13.55], [0.91, 16.67, 13.55], [0.05, 10.67, 15.18], [3.87, 18.71, 15.18], [5.73, 16.02, 15.18], [3.83, 13.29, 15.18], [0.09, 19.21, 15.18], [3.97, 16.78, 15.18], [5.71, 14.01, 15.18], [3.72, 11.33, 15.18], [2.92, 16.0, 16.81], [1.0, 13.38, 16.81], [2.86, 10.69, 16.81], [1.02, 18.62, 16.81], [2.91, 13.87, 16.81], [1.1, 11.45, 16.81], [2.9, 19.34, 16.81], [0.91, 16.67, 16.81], [0.05, 10.67, 18.44], [3.87, 18.71, 18.44], [5.73, 16.02, 18.44], [3.83, 13.29, 18.44], [0.09, 19.21, 18.44], [3.97, 16.78, 18.44], [5.71, 14.01, 18.44], [3.72, 11.33, 18.44], [2.92, 16.0, 20.08], [1.0, 13.38, 20.08], [2.86, 10.69, 20.08], [1.02, 18.62, 20.08], [2.91, 13.87, 20.08], [1.1, 11.45, 20.08], [2.9, 19.34, 20.08], [0.91, 16.67, 20.08], [0.05, 10.67, 21.71], [3.87, 18.71, 21.71], [5.73, 16.02, 21.71], [3.83, 13.29, 21.71], [0.09, 19.21, 21.71], [3.97, 16.78, 21.71], [5.71, 14.01, 21.71], [3.72, 11.33, 21.71], [2.92, 16.0, 23.34], [1.0, 13.38, 23.34], [2.86, 10.69, 23.34], [1.02, 18.62, 23.34], [2.91, 13.87, 23.34], [1.1, 11.45, 23.34], [2.9, 19.34, 23.34], [0.91, 16.67, 23.34], [0.08, 10.69, 25.04], [3.88, 18.72, 24.95], [5.72, 16.01, 24.96], [3.85, 13.29, 24.92], [0.1, 19.22, 24.93], [3.95, 16.78, 25.01], [5.72, 14.0, 24.94], [3.73, 11.33, 24.98], [2.89, 16.04, 26.68], [1.01, 13.37, 26.6], [2.88, 10.68, 26.63], [1.03, 18.68, 26.59], [2.87, 13.92, 26.52], [1.1, 11.43, 26.74], [2.91, 19.37, 26.6], [0.89, 16.72, 26.58], [0.13, 10.63, 28.52], [4.04, 18.67, 28.07], [5.65, 15.99, 28.14], [4.02, 13.29, 27.9], [0.09, 19.29, 28.1], [3.9, 16.78, 28.4], [5.67, 14.11, 28.06], [3.82, 11.43, 28.17], [1.33, 14.58, 53.63], [5.06, 16.38, 52.62], [3.12, 14.56, 51.48], [0.96, 16.69, 49.35], [4.66, 14.22, 48.26], [2.78, 16.68, 47.19], [0.89, 14.54, 45.18], [4.68, 16.35, 44.11], [2.76, 14.54, 43.04], [0.9, 16.67, 41.03], [4.66, 14.22, 39.96], [2.78, 16.68, 38.89], [0.89, 14.54, 36.88], [4.68, 16.35, 35.81], [2.72, 14.65, 34.67], [5.69, 17.12, 32.06], [4.48, 14.67, 31.61], [2.11, 16.67, 30.02], [1.31, 10.31, 53.63], [5.04, 12.11, 52.62], [3.1, 10.3, 51.48], [0.94, 12.42, 49.35], [4.64, 9.95, 48.26], [2.75, 12.41, 47.19], [0.87, 10.27, 45.18], [4.65, 12.08, 44.11], [2.74, 10.28, 43.04], [0.88, 12.4, 41.03], [4.64, 9.95, 39.96], [2.75, 12.41, 38.89], [0.87, 10.27, 36.88], [4.65, 12.08, 35.81], [2.66, 10.38, 34.7], [0.76, 12.81, 32.38], [4.42, 10.44, 31.57], [2.37, 12.1, 29.93], [1.28, 6.04, 53.63], [5.01, 7.85, 52.62], [3.08, 6.03, 51.48], [0.92, 8.15, 49.35], [4.62, 5.68, 48.26], [2.73, 8.14, 47.19], [0.85, 6.01, 45.18], [4.63, 7.82, 44.11], [2.72, 6.01, 43.04], [0.86, 8.14, 41.03], [4.62, 5.68, 39.96], [2.73, 8.14, 38.89], [0.85, 6.01, 36.88], [4.63, 7.82, 35.81], [2.67, 6.04, 34.66], [0.46, 8.47, 32.91], [4.54, 6.4, 31.64], [2.67, 8.41, 30.51], [1.26, 1.78, 53.63], [4.99, 3.58, 52.62], [3.06, 1.76, 51.48], [0.9, 3.89, 49.35], [4.6, 1.42, 48.26], [2.71, 3.88, 47.19], [0.83, 1.74, 45.18], [4.61, 3.55, 44.11], [2.7, 1.74, 43.04], [0.84, 3.87, 41.03], [4.6, 1.42, 39.96], [2.71, 3.88, 38.89], [0.83, 1.74, 36.88], [4.61, 3.55, 35.81], [2.67, 1.77, 34.72], [0.95, 4.14, 32.25], [4.59, 2.34, 31.71], [2.63, 4.92, 29.74], [1.35, 18.84, 53.63], [5.08, 20.64, 52.62], [3.14, 18.83, 51.48], [0.98, 20.95, 49.35], [4.69, 18.48, 48.26], [2.8, 20.94, 47.19], [0.91, 18.8, 45.18], [4.7, 20.62, 44.11], [2.79, 18.81, 43.04], [0.92, 20.94, 41.03], [4.69, 18.48, 39.96], [2.8, 20.94, 38.89], [0.91, 18.8, 36.88], [4.7, 20.62, 35.81], [2.71, 18.88, 34.74], [0.12, 21.16, 32.09], [3.41, 19.23, 30.83], [2.27, 0.51, 30.03]], "relaxed_positions_A": [[2.76, 5.26, 7.01], [1.18, 2.55, 7.31], [2.69, 21.25, 7.28], [1.16, 7.87, 7.36], [2.9, 3.23, 7.07], [0.99, 0.77, 6.85], [2.8, 8.75, 7.2], [0.87, 6.09, 7.01], [5.63, 0.02, 8.53], [3.83, 8.04, 8.67], [5.7, 5.36, 8.6], [3.82, 2.66, 8.65], [5.69, 8.57, 8.72], [3.92, 6.1, 8.56], [0.02, 3.35, 8.66], [3.65, 0.7, 8.67], [2.88, 5.35, 10.26], [0.97, 2.7, 10.33], [2.79, 0.01, 10.31], [0.98, 7.96, 10.34], [2.87, 3.22, 10.3], [1.02, 0.77, 10.24], [2.85, 8.67, 10.32], [0.86, 6.0, 10.28], [0.0, 0.0, 11.92], [3.82, 8.04, 11.92], [5.67, 5.35, 11.92], [3.78, 2.62, 11.92], [0.04, 8.54, 11.92], [3.91, 6.12, 11.92], [5.66, 3.35, 11.92], [3.67, 0.67, 11.92], [2.87, 5.33, 13.55], [0.95, 2.71, 13.55], [2.81, 0.02, 13.55], [0.97, 7.96, 13.55], [2.86, 3.21, 13.55], [1.05, 0.78, 13.55], [2.85, 8.68, 13.55], [0.86, 6.0, 13.55], [0.0, 0.0, 15.18], [3.82, 8.04, 15.18], [5.67, 5.35, 15.18], [3.78, 2.62, 15.18], [0.04, 8.54, 15.18], [3.91, 6.12, 15.18], [5.66, 3.35, 15.18], [3.67, 0.67, 15.18], [2.87, 5.33, 16.81], [0.95, 2.71, 16.81], [2.81, 0.02, 16.81], [0.97, 7.96, 16.81], [2.86, 3.21, 16.81], [1.05, 0.78, 16.81], [2.85, 8.68, 16.81], [0.86, 6.0, 16.81], [0.0, 0.0, 18.44], [3.82, 8.04, 18.44], [5.67, 5.35, 18.44], [3.78, 2.62, 18.44], [0.04, 8.54, 18.44], [3.91, 6.12, 18.44], [5.66, 3.35, 18.44], [3.67, 0.67, 18.44], [2.87, 5.33, 20.08], [0.95, 2.71, 20.08], [2.81, 0.02, 20.08], [0.97, 7.96, 20.08], [2.86, 3.21, 20.08], [1.05, 0.78, 20.08], [2.85, 8.68, 20.08], [0.86, 6.0, 20.08], [0.0, 0.0, 21.71], [3.82, 8.04, 21.71], [5.67, 5.35, 21.71], [3.78, 2.62, 21.71], [0.04, 8.54, 21.71], [3.91, 6.12, 21.71], [5.66, 3.35, 21.71], [3.67, 0.67, 21.71], [2.87, 5.33, 23.34], [0.95, 2.71, 23.34], [2.81, 0.02, 23.34], [0.97, 7.96, 23.34], [2.86, 3.21, 23.34], [1.05, 0.78, 23.34], [2.85, 8.68, 23.34], [0.86, 6.0, 23.34], [0.02, 0.01, 25.02], [3.84, 8.07, 24.96], [5.67, 5.35, 24.94], [3.79, 2.62, 24.93], [0.05, 8.56, 24.95], [3.92, 6.13, 24.98], [5.66, 3.34, 24.93], [3.67, 0.67, 24.99], [2.85, 5.36, 26.59], [0.94, 2.69, 26.57], [2.81, 0.04, 26.63], [0.96, 8.02, 26.62], [2.81, 3.24, 26.52], [1.03, 0.78, 26.69], [2.86, 8.66, 26.61], [0.86, 6.05, 26.57], [0.12, 21.33, 28.42], [3.93, 7.99, 28.15], [5.65, 5.23, 28.06], [3.86, 2.7, 28.04], [0.02, 8.58, 28.18], [3.92, 6.03, 28.34], [5.6, 3.37, 28.05], [3.67, 0.79, 28.3], [2.82, 15.93, 7.01], [1.23, 13.22, 7.31], [2.64, 10.59, 7.28], [1.21, 18.54, 7.36], [2.95, 13.89, 7.07], [1.04, 11.44, 6.85], [2.85, 19.41, 7.2], [0.92, 16.76, 7.01], [5.68, 10.68, 8.53], [3.88, 18.7, 8.67], [5.75, 16.03, 8.6], [3.87, 13.32, 8.65], [5.74, 19.24, 8.72], [3.98, 16.77, 8.56], [0.07, 14.01, 8.66], [3.7, 11.37, 8.67], [2.93, 16.01, 10.26], [1.02, 13.37, 10.33], [2.84, 10.68, 10.31], [1.03, 18.62, 10.34], [2.92, 13.88, 10.3], [1.07, 11.43, 10.24], [2.9, 19.33, 10.32], [0.91, 16.66, 10.28], [0.05, 10.67, 11.92], [3.87, 18.71, 11.92], [5.73, 16.02, 11.92], [3.83, 13.29, 11.92], [0.09, 19.21, 11.92], [3.97, 16.78, 11.92], [5.71, 14.01, 11.92], [3.72, 11.33, 11.92], [2.92, 16.0, 13.55], [1.0, 13.38, 13.55], [2.86, 10.69, 13.55], [1.02, 18.62, 13.55], [2.91, 13.87, 13.55], [1.1, 11.45, 13.55], [2.9, 19.34, 13.55], [0.91, 16.67, 13.55], [0.05, 10.67, 15.18], [3.87, 18.71, 15.18], [5.73, 16.02, 15.18], [3.83, 13.29, 15.18], [0.09, 19.21, 15.18], [3.97, 16.78, 15.18], [5.71, 14.01, 15.18], [3.72, 11.33, 15.18], [2.92, 16.0, 16.81], [1.0, 13.38, 16.81], [2.86, 10.69, 16.81], [1.02, 18.62, 16.81], [2.91, 13.87, 16.81], [1.1, 11.45, 16.81], [2.9, 19.34, 16.81], [0.91, 16.67, 16.81], [0.05, 10.67, 18.44], [3.87, 18.71, 18.44], [5.73, 16.02, 18.44], [3.83, 13.29, 18.44], [0.09, 19.21, 18.44], [3.97, 16.78, 18.44], [5.71, 14.01, 18.44], [3.72, 11.33, 18.44], [2.92, 16.0, 20.08], [1.0, 13.38, 20.08], [2.86, 10.69, 20.08], [1.02, 18.62, 20.08], [2.91, 13.87, 20.08], [1.1, 11.45, 20.08], [2.9, 19.34, 20.08], [0.91, 16.67, 20.08], [0.05, 10.67, 21.71], [3.87, 18.71, 21.71], [5.73, 16.02, 21.71], [3.83, 13.29, 21.71], [0.09, 19.21, 21.71], [3.97, 16.78, 21.71], [5.71, 14.01, 21.71], [3.72, 11.33, 21.71], [2.92, 16.0, 23.34], [1.0, 13.38, 23.34], [2.86, 10.69, 23.34], [1.02, 18.62, 23.34], [2.91, 13.87, 23.34], [1.1, 11.45, 23.34], [2.9, 19.34, 23.34], [0.91, 16.67, 23.34], [0.08, 10.69, 25.04], [3.89, 18.72, 24.95], [5.71, 16.01, 24.96], [3.84, 13.29, 24.92], [0.1, 19.22, 24.92], [3.95, 16.78, 25.01], [5.72, 14.0, 24.94], [3.72, 11.33, 24.98], [2.88, 16.03, 26.67], [1.02, 13.36, 26.6], [2.88, 10.67, 26.64], [1.03, 18.68, 26.58], [2.88, 13.92, 26.52], [1.1, 11.42, 26.75], [2.92, 19.36, 26.6], [0.88, 16.72, 26.59], [0.14, 10.63, 28.53], [4.05, 18.67, 28.06], [5.65, 15.98, 28.14], [4.04, 13.28, 27.89], [0.1, 19.3, 28.08], [3.9, 16.78, 28.4], [5.68, 14.1, 28.06], [3.83, 11.41, 28.19], [1.27, 14.61, 53.58], [5.0, 16.42, 52.58], [3.07, 14.6, 51.43], [0.91, 16.72, 49.3], [4.61, 14.25, 48.22], [2.72, 16.71, 47.15], [0.84, 14.58, 45.14], [4.62, 16.39, 44.07], [2.71, 14.58, 43.0], [0.85, 16.71, 40.99], [4.61, 14.25, 39.92], [2.72, 16.71, 38.85], [0.84, 14.58, 36.84], [4.62, 16.39, 35.77], [2.65, 14.68, 34.65], [5.77, 17.19, 32.1], [4.49, 14.76, 31.63], [2.2, 16.67, 30.01], [1.25, 10.35, 53.58], [4.98, 12.15, 52.58], [3.05, 10.33, 51.43], [0.89, 12.46, 49.3], [4.59, 9.99, 48.22], [2.7, 12.45, 47.15], [0.82, 10.31, 45.14], [4.6, 12.12, 44.07], [2.69, 10.31, 43.0], [0.83, 12.44, 40.99], [4.59, 9.99, 39.92], [2.7, 12.45, 38.85], [0.82, 10.31, 36.84], [4.6, 12.12, 35.77], [2.6, 10.41, 34.66], [0.73, 12.85, 32.4], [4.39, 10.44, 31.65], [2.38, 12.08, 29.94], [1.23, 6.08, 53.58], [4.96, 7.88, 52.58], [3.03, 6.07, 51.43], [0.87, 8.19, 49.3], [4.57, 5.72, 48.22], [2.68, 8.18, 47.15], [0.8, 6.04, 45.14], [4.58, 7.86, 44.07], [2.67, 6.05, 43.0], [0.81, 8.18, 40.99], [4.57, 5.72, 39.92], [2.68, 8.18, 38.85], [0.8, 6.04, 36.84], [4.58, 7.86, 35.77], [2.61, 6.04, 34.63], [0.38, 8.38, 32.99], [4.48, 6.32, 31.68], [2.64, 8.4, 30.57], [1.21, 1.81, 53.58], [4.94, 3.62, 52.58], [3.01, 1.8, 51.43], [0.85, 3.93, 49.3], [4.55, 1.46, 48.22], [2.66, 3.91, 47.15], [0.77, 1.78, 45.14], [4.56, 3.59, 44.07], [2.65, 1.78, 43.0], [0.78, 3.91, 40.99], [4.55, 1.46, 39.92], [2.66, 3.91, 38.85], [0.77, 1.78, 36.84], [4.56, 3.59, 35.77], [2.61, 1.79, 34.7], [0.91, 4.06, 32.26], [4.57, 2.21, 31.77], [2.6, 4.9, 29.73], [1.29, 18.88, 53.58], [5.02, 20.68, 52.58], [3.09, 18.86, 51.43], [0.93, 20.99, 49.3], [4.63, 18.52, 48.22], [2.74, 20.98, 47.15], [0.86, 18.84, 45.14], [4.64, 20.65, 44.07], [2.73, 18.85, 43.0], [0.87, 20.97, 40.99], [4.63, 18.52, 39.92], [2.74, 20.98, 38.85], [0.86, 18.84, 36.84], [4.64, 20.65, 35.77], [2.65, 18.89, 34.71], [0.23, 21.08, 32.17], [3.56, 19.18, 30.84], [2.29, 0.47, 30.04]], "largest_force_eV_per_A": 0.021}, "notes_on_the_results": {"warnings": ["The joined cell has next to no gap in r²SCAN, so the offsets depend on how the states there are filled.", "The joined cell has rearranged, moving an atom of Te in Te by 1.5 Å, and another search could end elsewhere."]}, "run_times": ["structure search with the learned potential PET-MAD and D3 (314 atoms): 575 s on 16 vCPUs (AMD EPYC).", "r²SCAN+rVV10 potentials and edges of a bulk crystal in our DFT code, 2 runs (3 to 8 atoms): 4 to 13 s each on 16 vCPUs (AMD EPYC).", "HSE06 band edges of a bulk crystal in our DFT code, 2 runs (3 to 8 atoms): 7 to 9 s each on 16 vCPUs (AMD EPYC, Intel Xeon).", "r²SCAN+rVV10 relaxation of a slab in our DFT code (314 atoms): 2,796 s on 60 vCPUs (Intel Xeon).", "r²SCAN+rVV10 single point of a slab in our DFT code (314 atoms): 632 s on 60 vCPUs (Intel Xeon).", "r²SCAN+rVV10 relaxation of a slab in our DFT code, 2 runs (90 to 224 atoms): 132 to 740 s each on 16 vCPUs (AMD EPYC, Intel Xeon).", "r²SCAN+rVV10 single point of a slab in our DFT code, 2 runs (90 to 224 atoms): 224 to 329 s each on 16 vCPUs (Intel Xeon)."]}